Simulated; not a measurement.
{"formula": "V5Ge2Si", "space_group": "I4/mcm", "property": "Bader charges", "method": {"name": "r²SCAN, with Bader's analysis of the density", "program": "our DFT code", "known_error": "In our tests on over 100 crystals, our DFT code's and VASP's mean charges of an element differed by 0.01 e in the median, and by about 0.3 e at most, in perchlorates, where our DFT code's match a calculation with all the electrons."}, "notes": ["Sites are numbered by element in the order of the structure's list, and are given only where an element's atoms differ by 0.05 e or more.", "A Bader charge is not an oxidation state: in a salt it's usually smaller, and in an alloy it also counts how the atoms share the space.", "Our own script averages the atoms' charges, and gives any maximum of the density on a bond between two like atoms of a non-metal or metalloid to those atoms.", "Electrons between the atoms, as in an electride, count as an atom's unless the density has a maximum there."], "caution": "The crystal's structure or ground state is in some doubt; see the notes after the results.", "structure": {"cell": {"a": 9.516, "c": 4.745}, "sites": [["V", "4b", 0, 0.5, 0.25], ["V", "16k", 0.0744, 0.2219, 0], ["Ge", "8h", 0.1656, 0.6656, 0], ["Si", "4a", 0, 0, 0.25]], "relaxed_in": "r²SCAN", "starting_structure": "a guess, made by putting other elements into another crystal's structure, and relaxing or resizing it with learned potentials"}, "values": {"mean_charges_e": {"V": 0.76, "Ge": -1.31, "Si": -1.17}, "charges_of_unlike_sites_e": {"V1": 0.64, "V2": 0.79}, "mean_basin_volumes_Å3": {"V": 11.0, "Ge": 18.2, "Si": 15.9}}, "ground_state": {"method": "r²SCAN", "program": "our DFT code", "energy_above_hull_meV_per_atom": 0, "magnetic_order": "antiferromagnetic"}, "notes_on_the_results": {"notes": ["The remaining notes are on the crystal's structure and ground state.", "DFT often gives a metal weak moments that the real one lacks, so this one's may not be real."]}, "run_times": {"this_property": ["Our DFT code, r²SCAN single point with Bader charges (16 atoms, 648 k-points, spin-polarised): 89 s on 16 vCPUs (Intel Xeon)."]}}